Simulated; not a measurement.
{"film": "amorphous In–Zn oxide (In:Zn = 5:1)", "defect": "an oxygen vacancy", "series": "Oxygen vacancies in amorphous In–Zn oxide (In:Zn = 5:1), from site to site", "method": "Plane-wave PAW DFT in our DFT code, at the one k-point (¼, ¼, ¼) and at the film's own fixed lattice. r²SCAN found the structures, with the middle of a smooth cutoff at 330 eV in the searches and then at 540 eV. HSE06, DD-PBE0 and HISS are single points at those structures, at 510 eV. DD-PBE0 has 1/ε∞ = 0.244 of exact exchange, by the film's calculated ε∞, and HISS is a double range-separated hybrid. An even number of electrons was relaxed without spin, and then tested for a lower magnetic state in r²SCAN, but in the hybrids only at saddles with a narrow gap. \"HSE06, relaxed\" is no single point, but has each structure converged again in HSE06. At each charge DFT relaxed starting structures about the site, and for a full shell that stayed there a learned potential proposed more. The lowest form at the site was taken, which needn't be the lowest in the cell. Where hops were searched, it then settled, step by step, into any lower minimum that it reaches with its electrons kept, either over less than 0.2 eV or, if that minimum is no hop away, by a way no higher than its lowest hop. Values are for the settled form unless they say otherwise. A vacancy lies at that O site of the perfect film which is left over when all O are matched to those by the least movement, so it can move while trapped electrons stay on some of the same metals. An ionised one often settles at another site, and its main level then includes that move. Annealing, which wasn't done, would let an ionised one find lower sites and the glass close up further about it, and so raise its levels. A hop moves an O or H by over 1.5 Å to another site, or changes what an H is bonded to. It keeps any trapped electrons at every minimum and saddle on its way, and in r²SCAN has a barrier back of at least 0.15 eV. Its barrier is r²SCAN's highest saddle over the start, with no zero-point energy or correction for images. Where it has several, those within 0.1 eV of that one were tested too, and some lower ones, as where its prefactor is large. Its rate adds the waiting time over any of them that lengthens the wait by a quarter or more in some method. An untested one may still be the slowest. A rate is along that one way, and counts no time in any minimum but the start. A hop's end may fall further. A single hop may be undone, so these aren't the activation energies of diffusion. Climbing-image nudged elastic bands (NEBs) ran towards the likeliest neighbouring minima. A saddle was sought at each hump, and any that converged was relaxed down both sides, until saddles, or NEBs with no hump, joined the two ends, or a few rounds had run. The lowest hops found are given, with each sort of end in turn. Rates are from harmonic transition-state theory with quantum modes and no thermal expansion, times Skodje and Truhlar's tunnelling factor for a parabolic barrier. A prefactor is one saddle's rate divided by exp(−barrier/kT), so it includes the zero-point energy, which the barrier leaves out. Every method's rate has r²SCAN's prefactor, in which any other mode within 15 cm⁻¹ of zero counts as 15. The modes are the whole cell's, at the lower cutoff. Structures and charges are r²SCAN's. In, Ga and Zn count as bonded to O within 2.65, 2.35 and 2.5 Å, and to H within 2.45, 2.2 and 2.25. A bond to O is broken or made if it passes that by 0.15 Å on both sides. Coordinates are in Å from the O, the vacant site, the H or the middle of two H.", "film's_making": "The film is modelled by 7 cubic, periodic and stoichiometric cells of 174 atoms, with no surface and no hydrogen of their own. A learned potential cooled each from a melt, at 30 K/ps from 1,900 to 700 K, at no pressure. Most compositions were cooled more slowly, but those like this one then tend to crystallise. 1 more of this film's cells was dropped for beginning to crystallise. r²SCAN relaxed the cells to zero pressure, though a cube keeps a shear stress of about 1 GPa, and aged them: it put a vacancy (neutral, and +2) or a proton at each O, or a hydride beside each metal atom, relaxed, undid that and relaxed again, and kept any form that was over 0.04 eV lower with no O–O or metal–metal bond. A wider search can still find lower ones. A sputtered or ALD film isn't made so, and its structure may differ.", "known_errors": "At 34 sites r²SCAN's search was repeated with twice the effort and another seed. Of their 50 lowest barriers, 37 stayed within 0.05 eV. The rest moved by a median of 24%, and three several-fold, mostly as the defect began in another form. At the full cutoff and with opposite finite differences, 12 hops' r²SCAN prefactors moved by 0.08 of a decade (root mean square; 20%), but the harmonic approximation itself wasn't tested. Converged again in cells eight times as large, in r²SCAN at the lower cutoff, 61 barriers moved by 0.10 eV (root mean square; 12% of their mean), and most where the defect rearranges the film widely. Nine more had saddles whose filled level lay over r²SCAN's conduction edge or within 0.3 eV of it, and at least four of those ionised. Even with their electrons kept at the defect, the nine fell by 25% on average (17% in HSE06 at those structures), and two by over 75%. At the same structures, 31 r²SCAN barriers differed in VASP by 0.05 eV (root mean square; 6%). Against the RPA at the same structures, 36 barriers of defects with H were on average 12% lower in r²SCAN, and 7 to 8% in HSE06 and DD-PBE0, while HISS's scattered by 12%. For 24 of bare vacancies, the root mean square difference was 5% in HSE06 and DD-PBE0, 10% in r²SCAN and 14% in HISS. ", "lab_check": "We found no measured barrier or rate that is known to be this defect's, so these values are unchecked. Models of films' anneals and transistors' drift that were built on like calculations have missed their tests against measurements.", "cell": {"atoms": "In60 Zn12 O102", "side_Å": 13.24, "film's_density_g/cm³": 6.63}, "site": "cell 3, site 139 (In3Zn), an O that was chosen at random, apart from its cell's others", "charges": [{"charge": "+2", "start": {"vacant_O_site_in_the_perfect_film,_which_isn't_the_chosen_one": {"its_metals_(and_how_many_O_each_has)": "In at 2.10 Å (6 O), In at 2.13 Å (5 O), In at 2.17 Å (6 O), In at 2.39 Å (6 O)", "Bader_charge_e": -1.29, "electron's_potential_energy_over_the_mean_at_O_eV": 0.13}}, "search": "19 relaxations at neighbouring places, 51 NEBs and 53 saddles", "hops": [{"hop": "the vacancy moves", "saddles_on_the_way": 2, "film's_change": {"furthest_move": "O by 2.30 Å", "move_over_0.5_Å": "6 O, 2 In and 1 Zn", "bonds_broken": "6 In–O and 3 Zn–O", "bonds_made": "6 In–O and 1 Zn–O"}, "saddle": {"its_unstable_mode_moves_most": "O", "moving_O's_metals": "In at 2.13 Å (5 O), In at 2.14 Å (5 O), Zn at 2.24 Å (5 O)", "imaginary_wavenumber_cm⁻¹": 86}, "end": {"metals_about_the_emptied_site": "In3Zn"}, "end_over_the_start_eV": {"r²SCAN": 0.53, "HSE06": 0.65, "DD-PBE0": 0.65, "HISS": 0.71, "HSE06, relaxed": 0.63}, "barrier's_range_across_methods": {"eV": 0.29, "percent_of_their_mean": 32}, "repeats": [{"method": "Exact exchange with RPA correlation in our DFT code, on r²SCAN's orbitals, with a screening cutoff of 200 eV and at the same k-point and structures. The program warns of so coarse a mesh, but in one InGaZnO₄ cell a 2×2×2 one moved a level and two barriers by under 0.01 eV (about 1% of a barrier)."}], "zero-point_change_eV": -0.05, "rates": {"100 °C": {"prefactor_THz": 63.0, "log10_of_the_rate_per_second": {"r²SCAN": 3.2, "HSE06": 1.2, "DD-PBE0": 1.4, "HISS": -0.8, "HSE06, relaxed": 1.2}, "range_in_decades": 4.0}, "250 °C": {"prefactor_THz": 55.0, "log10_of_the_rate_per_second": {"r²SCAN": 6.2, "HSE06": 4.8, "DD-PBE0": 4.9, "HISS": 3.3, "HSE06, relaxed": 4.8}, "range_in_decades": 2.8}, "400 °C": {"prefactor_THz": 52.0, "log10_of_the_rate_per_second": {"r²SCAN": 7.8, "HSE06": 6.7, "DD-PBE0": 6.8, "HISS": 5.6, "HSE06, relaxed": 6.8}, "range_in_decades": 2.2}}}, {"hop": "the vacancy moves", "saddles_on_the_way": 1, "film's_change": {"furthest_move": "O by 2.48 Å", "move_over_0.5_Å": "9 O, 2 In and 1 Zn", "bonds_broken": "8 In–O and 2 Zn–O", "bonds_made": "7 In–O and 2 Zn–O"}, "saddle": {"its_unstable_mode_moves_most": "O", "moving_O's_metals": "In at 2.11 Å (5 O), In at 2.14 Å (5 O), In at 2.18 Å (6 O)", "atoms_within_3.5_Å_of_the_moving_O_xyz": "O 0.00 0.00 0.00; In 0.27 0.65 1.98; In -0.21 -2.12 0.19; In 1.33 1.16 -1.27; O -0.37 -1.46 2.27; O -0.93 2.27 1.20; O -0.01 -2.05 -1.93; In -2.55 1.17 0.43; O 0.05 0.66 -2.95; O 2.88 -0.62 -1.03; In -1.47 -0.65 -2.68; O -3.02 -0.33 -1.26; O 2.34 0.65 2.29; O 0.70 3.15 -1.03; Zn 3.34 0.01 0.73", "imaginary_wavenumber_cm⁻¹": 58}, "end": {"metals_about_the_emptied_site": "In4"}, "end_over_the_start_eV": {"r²SCAN": -0.14, "HSE06": -0.06, "DD-PBE0": -0.07, "HISS": 0.0, "HSE06, relaxed": -0.07}, "barrier_eV": {"r²SCAN": 0.81, "HSE06": 0.87, "DD-PBE0": 0.86, "HISS": 0.98, "HSE06, relaxed": 0.87}, "barrier's_range_across_methods": {"eV": 0.17, "percent_of_their_mean": 19}, "zero-point_change_eV": -0.02, "rates": {"100 °C": {"prefactor_THz": 7.8, "log10_of_the_rate_per_second": {"r²SCAN": 1.9, "HSE06": 1.2, "DD-PBE0": 1.2, "HISS": -0.4, "HSE06, relaxed": 1.1}, "range_in_decades": 2.3}, "250 °C": {"prefactor_THz": 7.4, "log10_of_the_rate_per_second": {"r²SCAN": 5.0, "HSE06": 4.5, "DD-PBE0": 4.5, "HISS": 3.4, "HSE06, relaxed": 4.5}, "range_in_decades": 1.7}, "400 °C": {"prefactor_THz": 7.3, "log10_of_the_rate_per_second": {"r²SCAN": 6.8, "HSE06": 6.4, "DD-PBE0": 6.4, "HISS": 5.5, "HSE06, relaxed": 6.4}, "range_in_decades": 1.3}}}, {"hop": "the vacancy moves", "saddles_on_the_way": 5, "at_the_highest": "a rearrangement on the way", "film's_change": {"furthest_move": "O by 2.79 Å", "move_over_0.5_Å": "9 O, 3 In and 3 Zn", "bonds_broken": "11 In–O and 2 Zn–O", "bonds_made": "7 In–O and 3 Zn–O"}, "saddle": {"its_unstable_mode_moves_most": "O", "moving_O's_metals": "Zn at 1.89 Å (4 O), Zn at 2.03 Å (4 O), In at 2.16 Å (5 O)", "atoms_within_3.5_Å_of_the_moving_O_xyz": "O 0.00 0.00 0.00; Zn -0.66 1.63 -0.70; Zn -0.71 -1.67 0.90; In 1.85 -1.11 0.00; Zn -0.96 1.05 2.37; O 1.04 -2.04 1.72; O 0.62 -2.60 -1.10; O -1.65 -0.74 2.40; O 0.91 2.87 -0.47; In 0.07 -1.53 -2.73; O -1.63 -0.33 -2.72; O -2.20 -2.31 -0.17; In -3.04 -0.52 -1.09; O -2.85 1.56 -0.66", "imaginary_wavenumber_cm⁻¹": 92}, "end": {"metals_about_the_emptied_site": "In3Zn"}, "end_over_the_start_eV": {"HSE06": 0.9, "DD-PBE0": 0.9, "HISS": 0.94, "HSE06, relaxed": 0.87}, "barrier_eV": {"r²SCAN": 1.16, "HSE06": 1.14, "DD-PBE0": 1.14, "HISS": 1.18, "HSE06, relaxed": 1.13}, "barrier's_range_across_methods": {"eV": 0.06, "percent_of_their_mean": 5}, "zero-point_change_eV": -0.01, "other_saddles_that_slow_it": [{"over_r²SCAN's_highest_eV": {"r²SCAN": -0.06, "HSE06": 0.01, "DD-PBE0": 0.01, "HISS": 0.08}, "imaginary_wavenumber_cm⁻¹": 76, "zero-point_change_eV": -0.03, "prefactor_THz": {"100 °C": 74.0, "250 °C": 70.0, "400 °C": 68.0}}, {"over_r²SCAN's_highest_eV": {"r²SCAN": -0.07, "HSE06": 0.03, "DD-PBE0": 0.02, "HISS": 0.17}, "imaginary_wavenumber_cm⁻¹": 46, "zero-point_change_eV": -0.06, "prefactor_THz": {"100 °C": 1000.0, "250 °C": 860.0, "400 °C": 810.0}}, {"over_r²SCAN's_highest_eV": {"r²SCAN": -0.17, "HSE06": -0.07, "DD-PBE0": -0.07, "HISS": -0.01}, "imaginary_wavenumber_cm⁻¹": 65, "zero-point_change_eV": -0.04, "prefactor_THz": {"100 °C": 60.0, "250 °C": 54.0, "400 °C": 52.0}}], "rates": {"100 °C": {"prefactor_THz": 120.0, "log10_of_the_rate_per_second": {"r²SCAN": -1.7, "HSE06": -2.0, "DD-PBE0": -2.0, "HISS": -3.5, "HSE06, relaxed": -1.7}, "range_in_decades": 1.9}, "250 °C": {"prefactor_THz": 120.0, "log10_of_the_rate_per_second": {"r²SCAN": 2.8, "HSE06": 2.5, "DD-PBE0": 2.5, "HISS": 1.4, "HSE06, relaxed": 2.6}, "range_in_decades": 1.3}, "400 °C": {"prefactor_THz": 130.0, "log10_of_the_rate_per_second": {"r²SCAN": 5.2, "HSE06": 4.9, "DD-PBE0": 4.9, "HISS": 4.1, "HSE06, relaxed": 5.0}, "range_in_decades": 1.0}}, "notes": ["Its rates count the other saddles given too, while the barrier and the prefactor beside them are those of r²SCAN's highest alone. A height over it is from single points at both saddles, as the search left them, with spin tested only at a narrow gap. Relaxed HSE06 takes HSE06's."]}]}, {"charge": "0", "start": {"vacant_O_site_in_the_perfect_film": {"its_metals_(and_how_many_O_each_has)": "Zn at 2.07 Å (4 O), In at 2.16 Å (5 O), In at 2.19 Å (6 O), In at 2.33 Å (6 O)", "Bader_charge_e": -1.31, "electron's_potential_energy_over_the_mean_at_O_eV": -0.2}, "trapped_electrons": {"of_the_highest_filled_level": "In with 4 O has 17% (and gains 0.51 e), In with 5 O has 7% (and gains 0.25 e)", "closest_of_those_metals": "In–In at 3.01 Å, against 3.14 in the perfect film"}}, "search": "14 relaxations at neighbouring places, 8 NEBs and 5 saddles", "ionising": "It can give electrons to the conduction band. In r²SCAN the lowest such way found has its top 0.00 eV over the start. That is only an upper bound, and has no rate, since the band lies well over its true edge at this k-point.", "hops": "None with a converged saddle and its electrons trapped all the way was found within about 3.5 eV, which doesn't show that there is none."}], "note_on_the_runs": "A run of rough relaxations has up to four, with the time of all and the steps of the longest.", "run_times": ["rough r²SCAN relaxations of a search, in our DFT code, 8 runs (173 atoms): 87 to 373 s each on 8 vCPUs (AMD EPYC, Intel Xeon).", "rough r²SCAN bands, with their saddles and descents, in our DFT code, 34 runs (173 atoms): 150 to 3,568 s each on 8 vCPUs (AMD EPYC, Intel Xeon).", "rough r²SCAN relaxations of a search, in our DFT code, 3 runs (173 atoms): 377 to 843 s each on 4 vCPUs (AMD EPYC, Intel Xeon).", "rough r²SCAN bands, with their saddles and descents, in our DFT code, 25 runs (173 atoms): 215 to 3,945 s each on 4 vCPUs (AMD EPYC, Intel Xeon).", "r²SCAN saddle search and single point, in our DFT code, 3 runs (173 atoms): 230 to 952 s each on 8 vCPUs (AMD EPYC, Intel Xeon).", "single points in HSE06, DD-PBE0, HISS, with the search for lower states, in our DFT code, 6 runs (173 atoms): 41 to 60 s each on one H100.", "HSE06 saddle search and single point, in our DFT code, 3 runs (173 atoms): 33 to 42 s each on one H100.", "r²SCAN relaxation and single point, in our DFT code, 4 runs (173 atoms): 171 to 485 s each on 8 vCPUs (AMD EPYC, Intel Xeon).", "HSE06 relaxation and single point, in our DFT code, 3 runs (173 atoms): 23 to 28 s each on one H100.", "the whole cell's rough r²SCAN force constants, by finite differences, in our DFT code, 7 runs (173 atoms): 195 to 235 s each on one H100.", "single point with r²SCAN, then the RPA, in our DFT code, 2 runs (173 atoms): 327 to 331 s each on one H100.", "single points in r²SCAN, HSE06, DD-PBE0, HISS, with the search for lower states, in our DFT code, 4 runs (173 atoms): 40 to 43 s each on one H100."]}